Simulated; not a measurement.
{"formula": "GdY3(PO4)4", "space_group": "Cm", "property": "Bader charges", "method": {"name": "r²SCAN, with Bader's analysis of the density", "program": "our DFT code", "known_error": "In our tests on over 100 crystals, our DFT code's and VASP's mean charges of an element differed by 0.01 e in the median, and by about 0.3 e at most, in perchlorates, where our DFT code's match a calculation with all the electrons."}, "notes": ["A Bader charge is not an oxidation state: in a salt it's usually smaller, and in an alloy it also counts how the atoms share the space.", "Our own script averages the atoms' charges, and gives any maximum of the density on a bond between two like atoms of a non-metal or metalloid to those atoms.", "The remaining notes are on the crystal's structure and ground state.", "The gap in r²SCAN is typically 20 to 30% too narrow, by our tests.", "r²SCAN can choose the wrong magnetic order, or give one to a crystal that really has none."], "caution": "The crystal's structure or ground state is in some doubt; see the notes after the results.", "values": {"mean_charges_e": {"Gd": 2.28, "Y": 2.35, "P": 3.88, "O": -1.55}, "mean_basin_volumes_Å3": {"Gd": 13.5, "Y": 11.8, "P": 2.7, "O": 14.4}}, "structure": {"cell": {"a": 9.192, "b": 6.925, "c": 9.192, "beta": 97.77}, "sites": [["Gd", "2a", -0.0001, 0, 0], ["Y", "2a", 0.1247, 0, 0.6245], ["Y", "2a", 0.4999, 0, 0.5002], ["Y", "2a", 0.6251, 0, 0.1257], ["P", "2a", 0.2513, 0, 0.2512], ["P", "2a", 0.3756, 0, 0.8737], ["P", "2a", 0.7485, 0, 0.749], ["P", "2a", 0.8742, 0, 0.3764], ["O", "2a", 0.2091, 0, 0.8808], ["O", "2a", 0.2433, 0, 0.4176], ["O", "2a", 0.383, 0, 0.7073], ["O", "2a", 0.4179, 0, 0.2433], ["O", "2a", 0.7077, 0, 0.3839], ["O", "2a", 0.7399, 0, 0.9154], ["O", "2a", 0.8813, 0, 0.2098], ["O", "2a", 0.9148, 0, 0.7402], ["O", "4b", 0.1692, 0.3255, 0.6698], ["O", "4b", 0.1726, 0.1751, 0.1724], ["O", "4b", 0.4548, 0.1733, 0.9541], ["O", "4b", 0.4542, 0.3258, 0.4552]], "relaxed_in": "r²SCAN", "starting_structure": "a guess, made by putting other elements into another crystal's structure, and relaxing or resizing it with learned potentials"}, "ground_state": {"method": "r²SCAN", "program": "our DFT code", "energy_above_hull_meV_per_atom": 1, "magnetic_order": "ferromagnetic", "kind_of_order_is_decided_in_this_method": false}, "notes_on_the_results": {"notes": ["The remaining notes are on the crystal's structure and ground state.", "The magnetic order is undecided, since the lowest states are too close to rank with confidence."]}, "run_times": {"this_property": ["Our DFT code, r²SCAN single point with Bader charges (24 atoms, 128 k-points, spin-polarised): 34 s on 16 vCPUs (AMD EPYC)."]}}